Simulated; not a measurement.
{"material": "P6₃/mmc Hf(0001) on Pm-3m SrMnO₃(111)", "family": "metals on semiconductors and insulators", "design": {"substrate": "SrMnO3", "film": "Hf", "fit": 1}, "method": "One abrupt interface between two stoichiometric slabs in vacuum, at 0 K, with the film strained to the substrate. Indices are on the axes of each space group's standard setting. Each crystal was relaxed beforehand in r²SCAN+rVV10 in VASP. The learned potential PET-MAD ranked its faces and endings, and with D3 chose the arrangement, and but for magnetic metals and some other magnets set the film's thinning and inner displacements and each slab's far face, which DFT holds as they are. r²SCAN+rVV10 in our DFT code (PAW, 480 eV, dipole correction) relaxed up to 6 Å on each side of the interface, and the same atoms of each slab alone, for up to three pairs of endings. The values are those of the pair with the highest work of separation less the cost of its two cuts, which is the potential's less what the bare slabs gain in DFT. Band edges are those of the unstrained bulk crystals in HSE06, plus any spin–orbit shift from r²SCAN in VASP, lined up by the atoms' potentials in each slab's middle, and followed to the interface along any field there.", "check_against_measurements": {"summary": "The barriers were compared with published measurements on 249 pairs, whatever face was measured and with a pair's two barriers related by its measured gap, and were 0.45 eV off for electrons and 0.53 for holes (root mean square), with the largest misses on wide gaps. Their differences between two substrates under one metal beat predicting none, though for electrons only narrowly without the gaps of over 5 eV, but those between two metals on one substrate didn't: they were 0.44 eV off against 0.38, though 70% of those measured at 0.2 eV or more had the right sign. The works were compared with those of 62 pairs, mostly from liquid drops on ceramics or glass and then raised by 28% (the median by which the solid metals' calculated surface energies exceed their liquids' measured surface tensions), and were 0.76 J/m² too high on average, most of all on nitrides, SiC and diamond, and their differences were worse than predicting none (1.04 against 0.54 J/m²). The dipole is unchecked. Where two metals' barriers were calculated to differ by 0.65 eV or more, the measured difference was typically a third of that, so a ranking of metals is the calculation's, and may not hold in real contacts. The 25 electron barriers that were calculated at 0.6 eV or less, with 1.5 eV or more for holes, were 0.5 eV too low on average. About a fifth of the library was added after this comparison: most of its magnets, ordered alloys and semimetals, every crystal of over 24 atoms, and those with Pr, Nd or a noble gas. Eleven electron barriers with those metals, seven of them Cr's, were then 0.77 eV off, or 0.43 without Cr on BN, which was 2.2 eV too low. Three more were stopped unfinished.", "properties": {"electron barrier": {"bar": "missed, with an error in a change of substrate of 0.63 eV, against a bar of 0.40 and 1.31 for predicting no change", "least_change_taken_as_resolved": "0.65 eV"}, "hole barrier": {"bar": "missed, with an error in a change of substrate of 0.80 eV, against a bar of 0.40 and 1.71 for predicting no change", "least_change_taken_as_resolved": "0.8 eV"}}, "failed": {"a barrier's change between two metals on one substrate": "an error of 0.44 eV, against a bar of 0.40 and 0.38 for predicting no change", "work of separation": "an error in a change of 1.04 J/m², against a bar of 0.45 and 0.54 for predicting no change"}}, "known_limit": "Against measurements of liquid metals on crystals with a gap, this method's works of separation did worse than predicting no change. They are those of ideal, clean faces, and can be many times the measured ones, above all on diamond, SiC and nitrides. Our DFT code often warns that a k-mesh, which is shifted off Γ, lacks the crystal's symmetry. For 107 bulk crystals with that warning, the HSE06 gaps were within 0.1 eV of VASP's. Its effect on the slabs is untested.", "warnings": ["HSE06 can miss a magnet's gap by over 1 eV. It makes those of iron(III)'s and chromium(III)'s oxides too wide, and those of manganese(II)'s compounds too narrow.", "Nothing tests how far the two crystals would react in time, or whether this interface could be grown. Other faces, endings or oxygen contents can give very different values."], "caution": "Some of these results are doubtful; see the notes after them.", "substrate": {"formula": "SrMnO3", "space_group": "Pm-3m", "lattice_lengths_A": [3.789, 3.789, 3.789], "face": "(111)", "cells_in_the_ending": 2, "outer_planes_before_relaxing": "O₂, Mn₂ at 1.1 Å, Sr₂O₆ at 2.2 Å", "on_the_relaxed_bare_face": "each element's outermost atom lies at a depth of 0.0 Å for O, 0.2 Å for Sr and 1.5 Å for Mn", "space_group_note": "The group is that without the spins. The cell was relaxed in a magnetic order of lower symmetry.", "hse06_gap_eV": 1.95, "r2scan_rvv10_gap_without_spin_orbit_coupling_eV": 0.97, "spin_orbit_coupling_included": false, "bare_ionisation_energy_eV": 5.61, "bare_electron_affinity_eV": 3.66}, "film": {"formula": "Hf", "space_group": "P6_3/mmc", "lattice_lengths_A": [3.183, 3.183, 5.022], "face": "(0001)", "cells_in_the_ending": 1, "outer_planes_before_relaxing": "Hf, Hf at 2.5 Å", "note": "The lattice lengths are the unstrained crystal's, and the bare levels the strained film's.", "bare_work_function_eV": 4.72}, "fit": "6 cells of Hf(0001) on 2 of SrMnO₃(111), with [1-100] along [01-1], in 49.7 Å² and 140 atoms; the film is strained by −2.8% and −2.8% in the plane and +1.1% along its normal", "values": {"electron_barrier_eV": 0.03, "hole_barrier_eV": 1.92, "work_of_separation_J_per_m2": 5.03, "shortest_distance_across_A": 1.89, "interface_dipole_eV": 1.03}, "standard_errors": {"electron_barrier_eV": 0.2, "hole_barrier_eV": 0.2, "interface_dipole_eV": 0.2}, "definitions": {"electron_barrier_eV": "The substrate's conduction edge less the Fermi level.", "hole_barrier_eV": "The Fermi level less the substrate's valence edge.", "work_of_separation_J_per_m2": "The energy to part the interface into two relaxed slabs, with the film still strained.", "shortest_distance_across_A": "The shortest distance between an atom of the substrate and one of the film.", "interface_dipole_eV": "How far joining raises the film's levels against the substrate's, from where a common vacuum level puts them.", "standard_errors": "Rough allowances for tied endings, a field in a slab, charge in r²SCAN's bands or a semimetal's gap on the k-mesh. They aren't statistical, and leave out the method's own error."}, "search": ["the learned potential PET-MAD, with D3's dispersion, relaxed 32 placings of 2 pairs of endings, and has a work of separation of 4.24 J/m² for this one", "SrMnO₃(111) is made neutral by a partly filled outer plane, and ends, before relaxing and in 2 cells of its face, in O₂, Mn₂ at 1.1 Å, Sr₂O₆ at 2.2 Å", "Hf ends, before relaxing and in one cell of its face, in Hf, Hf at 2.5 Å", "the potential has no spin, and was given Ge in place of Mn"], "other_endings": ["in the same DFT with SrMnO₃ ending in Sr₂O₄, Mn₂ at 1.1 Å, Sr₂O₆ at 2.2 Å, which ranks 1.28 J/m² behind: electron barrier −0.08 eV, hole barrier 2.03 eV, dipole +1.14 eV and work of separation 4.04 J/m², with a bare ionisation energy of 5.61 eV for SrMnO₃ and Hf–O nearest across (its joined cell's furthest atom, of O, moved 2.34 Å; less sure, for charge in r²SCAN's own bands, a negative barrier, states deep in a bare slab's gap, a rearranged joined cell, a rearranged bare slab and the start of a reaction or of mixing)"], "bonding": "shortest distance across 1.89 Å (Hf–O, the film's atom first); contacts within 1.17 times their covalent radii and 0.7 Å of both atoms' shortest: Hf–O 18.1 per nm² at 1.89–2.21 Å, Hf–Mn 6.0 per nm² at 2.68–2.93 Å", "magnetism": ["bulk SrMnO₃ is antiferromagnetic, with 2.7 µB on Mn, which came lowest from 4 collinear starts in VASP's r²SCAN before it was relaxed, by 11 meV for each magnetic atom; longer and non-collinear orders weren't tried, and the real crystal's may differ", "in our DFT code's spheres, which differ from VASP's, its magnetic atoms nearest the interface have 3.2 to 3.4 µB on Mn, against 1.4 to 2.0 µB on Mn at the bare face; inside the slab they have 2.4 to 2.5 µB on Mn", "SrMnO₃'s cells are counted as magnetic ones, and its slab's moments needn't cancel", "SrMnO₃'s edges leave out spin–orbit coupling", "with spins started as in the bulk, the joined cell has −6.8 µB, and its parts −4.0"], "moments_of_the_structures_atoms_bohr_magnetons": [-0.0, -0.05, -0.05, -0.0, -0.06, -0.01, -2.07, -2.3, 0.11, -0.05, -0.07, -0.0, -0.06, 0.06, 0.06, -0.0, 2.18, 2.26, -0.0, 0.05, -0.0, 0.01, 0.0, -0.01, 0.02, 0.01, -2.41, -2.41, 0.0, -0.0, 0.0, 0.0, -0.01, -0.0, 0.0, -0.0, 2.38, 2.38, -0.0, 0.0, 0.0, 0.0, -0.0, -0.0, -0.0, 0.0, -2.39, -2.38, -0.0, 0.0, -0.0, 0.0, 0.0, 0.0, 0.0, -0.0, 2.4, 2.39, 0.0, -0.0, -0.0, -0.0, 0.0, -0.0, -0.0, -0.0, -2.38, -2.36, 0.0, 0.0, 0.0, 0.0, -0.0, 0.0, -0.0, 0.0, 2.39, 2.47, -0.0, -0.01, -0.01, -0.01, 0.0, -0.02, -0.03, -0.02, -2.23, -2.37, 0.01, 0.05, 0.01, -0.0, 0.02, -0.01, 0.0, -0.0, 2.91, 2.18, -0.0, -0.03, -0.0, -0.03, -0.0, -0.04, -0.09, -0.03, -3.23, -3.39, -0.03, -0.01, -0.04, 0.03, 0.0, -0.01, 0.02, 0.06, -0.01, -0.02, 0.02, 0.03, -0.06, 0.0, 0.01, -0.02, 0.1, 0.06, -0.0, 0.01, -0.02, 0.05, 0.04, 0.02, 0.0, -0.01, 0.13, -0.07, -0.03, -0.0, -0.03, 0.06], "structure": {"cell_A": [[2.679, 4.64, 0.0], [-8.037, 4.64, 0.0], [0.0, 0.0, 50.4]], "symbols": "Sr O O Sr O O Mn Mn O O O Sr O O O Sr Mn Mn Sr O O O Sr O O O Mn Mn O O O Sr O O O Sr Mn Mn Sr O O O Sr O O O Mn Mn O O O Sr O O O Sr Mn Mn Sr O O O Sr O O O Mn Mn O O O Sr O O O Sr Mn Mn Sr O O O Sr O O O Mn Mn O O O Sr O O O Sr Mn Mn Sr O O O Sr O O O Mn Mn O O Hf Hf Hf Hf Hf Hf Hf Hf Hf Hf Hf Hf Hf Hf Hf Hf Hf Hf Hf Hf Hf Hf Hf Hf Hf Hf Hf Hf Hf Hf", "substrate_atoms": 110, "positions_from_the_learned_potential_A": [[-0.2, 0.28, 7.51], [0.03, 4.68, 7.65], [-1.34, 2.37, 7.65], [-2.44, 4.54, 7.46], [-4.18, 2.43, 7.66], [-5.83, 6.07, 7.22], [-5.38, 6.21, 8.85], [-2.77, 1.64, 8.4], [-1.24, 0.77, 9.85], [-5.22, 7.86, 9.46], [-6.65, 5.49, 9.85], [-0.08, 3.2, 9.67], [-3.94, 5.4, 9.46], [-2.68, 3.12, 9.84], [-1.34, 5.43, 9.85], [-5.25, 3.05, 9.78], [-0.02, 0.05, 10.91], [-2.62, 4.62, 10.87], [-5.37, 6.19, 12.07], [-4.05, 8.48, 11.93], [0.01, 1.52, 12.07], [1.35, 3.79, 11.94], [-2.65, 1.54, 11.9], [-1.34, 3.87, 12.02], [-2.74, 6.2, 11.94], [-4.07, 3.92, 11.94], [-5.36, 3.09, 13.08], [-0.0, 3.09, 13.08], [1.34, 2.32, 14.17], [-5.36, 4.64, 14.17], [-4.02, 6.96, 14.17], [-8.04, 4.64, 14.17], [-4.02, 2.32, 14.17], [-0.0, 4.64, 14.17], [-1.34, 2.32, 14.17], [-2.68, 4.64, 14.17], [-5.36, 6.19, 15.26], [-2.68, 1.55, 15.26], [-5.36, 3.09, 16.36], [-4.02, 5.41, 16.36], [-5.36, 7.73, 16.36], [-6.7, 5.41, 16.36], [-0.0, 3.09, 16.36], [1.34, 5.41, 16.36], [-2.68, 3.09, 16.36], [-1.34, 5.41, 16.36], [-2.68, 4.64, 17.45], [0.0, 0.0, 17.45], [-6.7, 3.87, 18.55], [-2.68, 6.19, 18.55], [-4.02, 3.87, 18.55], [-5.36, 6.19, 18.55], [-1.34, 3.87, 18.55], [0.0, 1.55, 18.55], [1.34, 3.87, 18.55], [-2.68, 1.55, 18.55], [-5.36, 3.09, 19.64], [-0.0, 3.09, 19.64], [-2.68, 4.64, 20.73], [-4.02, 2.32, 20.73], [-5.36, 4.64, 20.73], [-4.02, 6.96, 20.73], [0.0, 0.0, 20.73], [1.34, 2.32, 20.73], [-0.0, 4.64, 20.73], [-1.34, 2.32, 20.73], [-2.68, 1.55, 21.83], [-5.36, 6.19, 21.83], [-4.02, 5.41, 22.92], [-2.68, 3.09, 22.92], [-1.34, 5.41, 22.92], [-5.36, 3.09, 22.92], [-1.34, 0.77, 22.92], [-5.36, 7.73, 22.92], [-6.7, 5.41, 22.92], [-0.0, 3.09, 22.92], [-2.68, 4.64, 24.01], [0.0, 0.0, 24.01], [-2.68, 1.55, 25.11], [-1.34, 3.87, 25.11], [-2.68, 6.19, 25.11], [-4.02, 3.87, 25.11], [-5.36, 6.19, 25.11], [-6.7, 3.87, 25.11], [0.0, 1.55, 25.11], [1.34, 3.87, 25.11], [0.01, 3.11, 26.18], [-5.37, 3.11, 26.18], [-3.99, 2.39, 27.41], [0.01, 4.67, 27.26], [-1.35, 2.38, 27.42], [-2.68, 4.66, 27.21], [1.34, 2.36, 27.36], [-5.38, 4.66, 27.26], [-4.02, 6.98, 27.35], [-5.36, 9.28, 27.24], [0.01, 6.13, 28.44], [-5.37, 6.15, 28.42], [-0.0, 3.04, 29.44], [1.33, 5.29, 29.48], [-2.66, 2.94, 29.96], [-1.35, 5.29, 29.4], [-2.68, 7.73, 29.41], [-4.01, 5.26, 29.38], [-5.32, 7.59, 29.66], [-6.72, 5.32, 29.44], [-5.35, 9.2, 30.53], [-2.7, 4.76, 30.51], [-2.06, 7.33, 31.84], [-0.55, 2.65, 31.85], [-2.53, 2.69, 43.18], [-1.64, 1.14, 40.72], [-2.54, 2.68, 38.14], [-1.7, 1.16, 35.47], [-2.61, 2.56, 32.23], [-5.21, 4.24, 43.18], [-4.32, 2.68, 40.72], [-5.22, 4.22, 38.14], [-4.31, 2.66, 35.59], [-5.16, 4.26, 33.13], [-2.53, 5.79, 43.18], [-1.64, 4.23, 40.72], [-2.54, 5.77, 38.14], [-1.68, 4.16, 35.56], [-2.51, 5.66, 33.1], [0.15, 1.15, 43.18], [-7.0, 4.23, 40.72], [0.14, 1.13, 38.14], [-7.0, 4.23, 35.58], [0.14, 1.1, 33.08], [-5.21, 7.33, 43.18], [-4.32, 5.78, 40.72], [-5.22, 7.32, 38.14], [-4.32, 5.8, 35.6], [-5.2, 7.31, 33.14], [0.15, 4.24, 43.18], [1.04, 2.68, 40.72], [0.14, 4.22, 38.14], [1.04, 2.69, 35.55], [0.06, 4.18, 33.12]], "relaxed_positions_A": [[-0.2, 0.28, 7.51], [0.03, 4.68, 7.65], [-1.34, 2.37, 7.65], [-2.44, 4.54, 7.46], [-4.18, 2.43, 7.66], [-5.83, 6.07, 7.22], [-5.38, 6.21, 8.85], [-2.77, 1.64, 8.4], [-1.24, 0.77, 9.85], [-5.22, 7.86, 9.46], [-6.65, 5.49, 9.85], [-0.08, 3.2, 9.67], [-3.94, 5.4, 9.46], [-2.68, 3.12, 9.84], [-1.34, 5.43, 9.85], [-5.25, 3.05, 9.78], [-0.02, 0.05, 10.91], [-2.62, 4.62, 10.87], [-5.37, 6.19, 12.07], [-4.05, 8.48, 11.93], [0.01, 1.52, 12.07], [1.35, 3.79, 11.94], [-2.65, 1.54, 11.9], [-1.34, 3.87, 12.02], [-2.74, 6.2, 11.94], [-4.07, 3.92, 11.94], [-5.36, 3.09, 13.08], [0.0, 3.09, 13.08], [1.34, 2.32, 14.17], [-5.36, 4.64, 14.17], [-4.02, 6.96, 14.17], [-8.04, 4.64, 14.17], [-4.02, 2.32, 14.17], [0.0, 4.64, 14.17], [-1.34, 2.32, 14.17], [-2.68, 4.64, 14.17], [-5.36, 6.19, 15.26], [-2.68, 1.55, 15.26], [-5.36, 3.09, 16.36], [-4.02, 5.41, 16.36], [-5.36, 7.73, 16.36], [-6.7, 5.41, 16.36], [0.0, 3.09, 16.36], [1.34, 5.41, 16.36], [-2.68, 3.09, 16.36], [-1.34, 5.41, 16.36], [-2.68, 4.64, 17.45], [0.0, 0.0, 17.45], [-6.7, 3.87, 18.55], [-2.68, 6.19, 18.55], [-4.02, 3.87, 18.55], [-5.36, 6.19, 18.55], [-1.34, 3.87, 18.55], [0.0, 1.55, 18.55], [1.34, 3.87, 18.55], [-2.68, 1.55, 18.55], [-5.36, 3.09, 19.64], [0.0, 3.09, 19.64], [-2.68, 4.64, 20.73], [-4.02, 2.32, 20.73], [-5.36, 4.64, 20.73], [-4.02, 6.96, 20.73], [0.0, 0.0, 20.73], [1.34, 2.32, 20.73], [0.0, 4.64, 20.73], [-1.34, 2.32, 20.73], [-2.68, 1.55, 21.83], [-5.36, 6.19, 21.83], [-4.02, 5.41, 22.92], [-2.68, 3.09, 22.92], [-1.34, 5.41, 22.92], [-5.36, 3.09, 22.92], [-1.34, 0.77, 22.92], [-5.36, 7.73, 22.92], [-6.7, 5.41, 22.92], [0.0, 3.09, 22.92], [-2.68, 4.64, 24.01], [0.0, 0.0, 24.01], [-2.68, 1.55, 25.11], [-1.34, 3.87, 25.11], [-2.68, 6.19, 25.11], [-4.02, 3.87, 25.11], [-5.36, 6.19, 25.11], [-6.7, 3.87, 25.11], [0.0, 1.55, 25.11], [1.34, 3.87, 25.11], [0.01, 3.08, 26.18], [-5.37, 3.12, 26.18], [-4.03, 2.39, 27.33], [0.0, 4.59, 27.27], [-1.31, 2.37, 27.35], [-2.7, 4.67, 27.26], [1.34, 2.4, 27.37], [-5.34, 4.7, 27.23], [-4.01, 7.05, 27.38], [-5.33, 9.29, 27.23], [0.01, 6.11, 28.32], [-5.37, 6.17, 28.47], [0.04, 3.05, 29.4], [1.32, 5.42, 29.68], [-2.55, 3.16, 29.84], [-1.28, 5.52, 29.7], [-2.66, 7.75, 29.32], [-4.07, 5.37, 29.42], [-5.39, 7.48, 29.89], [-6.7, 5.29, 29.4], [-5.11, 9.16, 30.67], [-2.92, 4.96, 30.81], [-1.88, 7.2, 31.93], [-0.74, 2.38, 31.88], [-2.6, 2.57, 43.19], [-1.71, 1.01, 40.74], [-2.61, 2.55, 38.15], [-1.78, 0.99, 35.57], [-2.64, 1.8, 31.14], [-5.27, 4.11, 43.19], [-4.39, 2.56, 40.74], [-5.29, 4.1, 38.15], [-4.35, 2.65, 35.7], [-5.16, 4.17, 33.0], [-2.6, 5.66, 43.19], [-1.71, 4.1, 40.74], [-2.61, 5.64, 38.15], [-1.69, 4.05, 35.7], [-2.5, 5.78, 33.33], [0.08, 1.02, 43.19], [-7.07, 4.1, 40.74], [0.07, 1.0, 38.15], [-7.03, 4.0, 35.52], [-0.02, 0.92, 33.18], [-5.27, 7.21, 43.19], [-4.39, 5.65, 40.74], [-5.29, 7.19, 38.15], [-4.48, 5.66, 35.58], [-5.33, 7.15, 32.79], [0.08, 4.11, 43.19], [0.97, 2.56, 40.74], [0.07, 4.1, 38.15], [0.98, 2.57, 35.5], [-0.16, 3.92, 33.1]], "largest_force_eV_per_A": 1.344}, "notes_on_the_results": {"warnings": ["Alone, the slab of SrMnO₃ has states deep in its gap, as a face that isn't fully reconstructed does. Its bare levels, the dipole and the work may therefore be far from a real surface's, and so may the line-up where the crystals hardly bond.", "The Fermi level has reached r²SCAN's own conduction band, whose carriers hold it back, so the barriers are less sure. The edges are read just behind the relaxed atoms.", "The joined cell has rearranged, moving an atom of O in SrMnO₃ by 3.6 Å and an atom of Hf in Hf by 2.1 Å, and another search could end elsewhere.", "The crystals have begun to react or mix, and the values include that. These atoms have lost at least half of their shortest bonds to their own crystal, and are bonded to the other: 2 O of SrMnO₃ (from Mn to Hf).", "Alone, the slab of SrMnO₃ has rearranged, moving an atom of Sr by 2.8 Å. Its bare levels are that slab's, and the work is measured against it.", "Relaxation hadn't settled in the joined cell (1.34 eV/Å)."]}, "run_times": ["structure search with the learned potential PET-MAD and D3 (140 atoms): 450 s on 16 vCPUs (AMD EPYC).", "r²SCAN+rVV10 potentials and edges of a bulk crystal in our DFT code (10 atoms): 9 s on 16 vCPUs (AMD EPYC).", "HSE06 band edges of a bulk crystal in our DFT code (10 atoms): 10 s on 16 vCPUs (AMD EPYC).", "r²SCAN+rVV10 relaxation of a slab in our DFT code, 8 runs (30 to 140 atoms): 107 to 12,045 s each on 16 vCPUs (Intel Xeon).", "r²SCAN+rVV10 single point of a slab in our DFT code, 2 runs (140 atoms): 991 to 1,481 s each on 60 vCPUs (Intel Xeon).", "r²SCAN+rVV10 single point of a slab in our DFT code, 3 runs (30 to 110 atoms): 65 to 586 s each on 16 vCPUs (AMD EPYC, Intel Xeon)."]}